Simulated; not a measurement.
{"formula": "V4MoSe10", "space_group": "R3m", "property": "magnetic ground state among collinear orders", "method": {"name": "r²SCAN+rVV10", "program": "dft", "known_error": "On insulators without a U in our tests, it told rightly whether a magnet has a net moment or is an antiferromagnet in 124 of 135, missed measured ordered moments by 0.4 μB on average, and gave an order to 9 of 22 that really have none. Its competing phases and elements may have used any of our builds. Put on one zero, their energies agreed within 0.13 meV per atom in nine of ten, but about one magnetic run in fifty ended in another state."}, "notes": ["The moments are spins alone, and a site's is that within a sphere whose radius is about 0.4 of its atom's shortest bond.", "A label such as V1 counts that element's sites, in the structure's order."], "caution": "Some of these results are doubtful; see the notes after them.", "structure": {"cell": {"a": 3.329, "c": 96.254}, "sites": [["V", "3a", 0, 0, 0], ["V", "3a", 0, 0, 0.2004], ["V", "3a", 0, 0, 0.3998], ["V", "3a", 0, 0, 0.6002], ["Mo", "3a", 0, 0, 0.8003], ["Se", "3a", 0, 0, 0.05], ["Se", "3a", 0, 0, 0.0829], ["Se", "3a", 0, 0, 0.2505], ["Se", "3a", 0, 0, 0.2834], ["Se", "3a", 0, 0, 0.4498], ["Se", "3a", 0, 0, 0.4841], ["Se", "3a", 0, 0, 0.6502], ["Se", "3a", 0, 0, 0.6831], ["Se", "3a", 0, 0, 0.8507], ["Se", "3a", 0, 0, 0.8836]], "relaxed_in": "r²SCAN+rVV10", "starting_structure": "a guess, made by putting other elements into another crystal's structure, and relaxing or resizing it with learned potentials"}, "values": {"magnetic_order": "ferrimagnetic", "kind_of_order_is_decided_in_this_method": false, "net_moment_μB_per_formula_unit": 0.0, "site_moments_μB": {"V1": 1.05, "V2": 1.04, "V3": -1.04, "V4": -1.05, "Se1": 0.09, "Se2": 0.09, "Se3": 0.09, "Se4": 0.09, "Se7": -0.09, "Se8": -0.09, "Se9": -0.09, "Se10": -0.09}, "list_of_orders": [{"order": "the ground state's order (spins opposed in all of the V1–V4 pairs at 6.68 Å, all of the V1–V3 pairs at 6.68 Å, all of the V2–V4 pairs at 6.68 Å and all of the V2–V3 pairs at 13.04 Å)", "energy_meV_per_magnetic_atom": -0.6}, {"order": "spins opposed in all of the V1–V4 pairs at 6.68 Å, all of the V1–V3 pairs at 6.68 Å, all of the V2–V4 pairs at 6.68 Å and none of the V2–V3 pairs at 13.04 Å", "energy_meV_per_magnetic_atom": -0.6}, {"order": "spins opposed in none of the V1–V4 pairs at 6.68 Å, all of the V1–V3 pairs at 6.68 Å, all of the V2–V4 pairs at 6.68 Å and all of the V2–V3 pairs at 13.04 Å", "energy_meV_per_magnetic_atom": -0.4}, {"order": "parallel spins", "energy_meV_per_magnetic_atom": 0}]}, "ground_state": {"method": "r²SCAN+rVV10", "program": "dft", "energy_above_hull_meV_per_atom": 5}, "notes_on_the_results": {"notes": ["By their coarse meshes of k-points, the list's energies can be several meV off.", "The lowest orders that were compared lie within 1 meV per magnetic atom of each other, so in this method the crystal would order only below about 10 K, if at all, unless other pairs of spins couple more strongly.", "The magnetic order is undecided, since the lowest states are too close to rank with confidence. One of them has a net moment of 2.0 μB per formula unit, and the values are for another. Its opposed V moments are equal, as in an antiferromagnet, and it counts as ferrimagnetic only because no symmetry relates their sites. Spins are parallel out to 6.66 Å, and opposed in all of the V1–V4 pairs at 6.68 Å and in all of the V1–V3 pairs at 6.68 Å.", "This is the lowest state found from 40 collinear starts. The list's distances and energies, per V, are from rougher runs with fewer k-points, on the structure relaxed from parallel spins. With the full k-points, and relaxed only where that promised a gain, this state lies 0.6 meV per V below parallel spins. Relaxing this order promised next to no gain, so its structure is the one to which the parallel start relaxed. The list leaves out further states, from −0.4 up.", "Calculated moments can open a gap as narrow as this crystal's in one that is really a metal, as r²SCAN's do in TaSe₂, though a real gap may also be wider."]}}